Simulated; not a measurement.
{"formula": "Rb5GdO4", "space_group": "Pmmn", "property": "effective masses", "method": {"name": "r²SCAN+rVV10 without spin–orbit coupling or phonons, as the bare bands' conductivity masses, averaged over each edge's carriers at 300 K", "program": "The DFT code and BoltzTraP2 26.3.1", "known_error": "We have no test on magnets or on bands as narrow as its holes', whose masses depend strongly on the functional, and whose real carriers often hop as small polarons."}, "notes": ["A carrier's mass is the harmonic mean over directions.", "The distance to the next band is the least at one k-point, among the states within 0.1 eV of the edge.", "A density-of-states mass is that of one band with both spins which would hold as many carriers.", "Spin–orbit coupling on its heavy atoms can change the masses markedly.", "The moments are held in their order, which a real crystal may have lost at 300 K. Another order, even of nearly the same energy, can halve or double a heavy mass.", "Coordinates of k are in the reciprocal axes of the conventional cell.", "The remaining notes are on the crystal's structure and ground state.", "The gap in r²SCAN+rVV10 is typically 20 to 30% too narrow, by our tests.", "r²SCAN+rVV10 can choose the wrong magnetic order, or give one to a crystal that really has none."], "caution": "Some of these results are doubtful; see the notes after them.", "structure": {"origin_choice": 2, "cell": {"a": 8.462, "b": 8.958, "c": 6.551}, "sites": [["Rb", "2a", 0.25, 0.25, 0.1667], ["Rb", "8g", 0.0148, 0.5609, 0.2599], ["Gd", "2b", 0.25, 0.75, 0.7848], ["O", "4e", 0.25, 0.5429, 0.9642], ["O", "4f", 0.5302, 0.25, 0.3901]], "relaxed_in": "r²SCAN+rVV10", "starting_structure": "a guess, made by putting other elements into another crystal's structure, and relaxing or resizing it with learned potentials"}, "values": {"electron_mass_mₑ": 0.47, "electron_masses_by_direction_mₑ": {"along a": 0.45, "along b": 0.47, "along c": 0.5}, "electron_density_of_states_mass_mₑ": 0.35, "effective_density_of_conduction_states_at_300_K_per_cm3": 5.2e+18, "conduction_bottom_at": "Γ", "distance_to_the_next_conduction_band_of_its_spin_eV": 1.49, "distance_to_the_conduction_bottom_of_the_other_spin_eV": 0.03, "hole_mass_mₑ": 5.0, "hole_masses_by_direction_mₑ": {"along a": 2.6, "along c": 8.4, "along b": 9.8}, "hole_density_of_states_mass_mₑ": 5.7, "effective_density_of_valence_states_at_300_K_per_cm3": 3.5e+20, "valence_top_at": "near k = (0, 0, 0.27)", "distance_to_the_next_valence_band_of_its_spin_eV": 0.0, "distance_to_the_valence_top_of_the_other_spin_eV": 0.02}, "ground_state": {"method": "r²SCAN+rVV10", "program": "dft", "energy_above_hull_meV_per_atom": 22, "magnetic_order": "ferromagnetic", "kind_of_order_is_decided_in_this_method": false}, "notes_on_the_results": {"notes": ["HSE06 puts the valence top at Γ, so the holes' masses may differ from these.", "The remaining notes are on the crystal's structure and ground state.", "The magnetic order is undecided, since the lowest states are too close to rank with confidence."]}, "run_times": {"this_property": ["r²SCAN+rVV10 single point with band energies, 6 runs (20 atoms, 72 k-points, spin-polarised): from 28 s (bands at 30 k-points) to 1.9 min (bands at 320 k-points) on 16 vCPUs, summing to 5.5 min.", "BoltzTraP2, band interpolation and Boltzmann transport (20 atoms, 24 bands, 400 irreducible k-points): 13 s on 4 vCPUs (AMD EPYC).", "Together these used 89 vCPU-minutes."]}}